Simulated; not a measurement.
{"material": "Im-3m K(110) on P3₁21 Te(10-10)", "family": "metals on semiconductors and insulators", "design": {"substrate": "Te", "film": "K", "fit": 1}, "method": "Our DFT code. r²SCAN+rVV10 with PAW at 480 eV and a dipole correction, on two stoichiometric slabs that meet at one interface, in vacuum. A metal's slab is about 12 Å thick, and another's about 18 to 22 Å, or less in the densest crystals. The learned potential PET-MAD, with D3, thins the strained film, relaxes each slab's far face, and searches the placings of a few stored endings. It moves a magnetic metal, and some other magnets, only as a whole, and those thin as a usual metal does. For up to three pairs of endings, DFT then relaxes up to 6 Å on each side of the interface, with the rest of the film rigid, and the same atoms of each slab alone. The values are those of the pair with the highest work of separation less the cost of its two cuts, which is the potential's less what the bare slabs gain in DFT. Band edges are the unstrained bulk crystals' in HSE06, plus spin–orbit shifts from r²SCAN in VASP where an element is as heavy as Cu (in a magnet, only with Se, Br, Te or I). They are lined up by the atoms' potentials in each slab's middle, and followed to the interface along any field there. Where a metal's carriers enter r²SCAN's own bands, they are read just behind the relaxed atoms. The crystals were relaxed once beforehand in VASP's r²SCAN+rVV10, and PET-MAD ranked their faces.", "check_against_measurements": {"summary": "The barriers were compared with published measurements on 249 pairs, whatever face was measured and with a pair's two barriers related by its measured gap, and were 0.45 eV off for electrons and 0.53 for holes (root mean square), with the largest misses on wide gaps. Their differences between two substrates under one metal beat predicting none, though for electrons only narrowly without the gaps of over 5 eV, but those between two metals on one substrate didn't: they were 0.44 eV off against 0.38, though 70% of those measured at 0.2 eV or more had the right sign. The works were compared with those of 62 pairs, mostly from liquid drops on ceramics or glass and then raised by 28% (the median by which the solid metals' calculated surface energies exceed their liquids' measured surface tensions), and were 0.76 J/m² too high on average, most of all on nitrides, SiC and diamond, and their differences were worse than predicting none (1.04 against 0.54 J/m²). The dipole is unchecked. Where two metals' barriers were calculated to differ by 0.65 eV or more, the measured difference was typically a third of that, so a ranking of metals is the calculation's, and may not hold in real contacts. The 25 electron barriers that were calculated at 0.6 eV or less, with 1.5 eV or more for holes, were 0.5 eV too low on average. About a fifth of the library was added after this comparison: most of its magnets, ordered alloys and semimetals, every crystal of over 24 atoms, and those with Pr, Nd or a noble gas. Eleven electron barriers with those metals, seven of them Cr's, were then 0.77 eV off, or 0.43 without Cr on BN, which was 2.2 eV too low. Three more were stopped unfinished.", "properties": {"electron barrier": {"bar": "missed, with an error in a change of substrate of 0.63 eV, against a bar of 0.40 and 1.31 for predicting no change", "least_change_taken_as_resolved": "0.65 eV"}, "hole barrier": {"bar": "missed, with an error in a change of substrate of 0.80 eV, against a bar of 0.40 and 1.71 for predicting no change", "least_change_taken_as_resolved": "0.8 eV"}}, "failed": {"a barrier's change between two metals on one substrate": "an error of 0.44 eV, against a bar of 0.40 and 0.38 for predicting no change", "work of separation": "an error in a change of 1.04 J/m², against a bar of 0.45 and 0.54 for predicting no change"}}, "known_limit": "Against measurements of liquid metals on crystals with a gap, this method's works of separation did worse than predicting no change. They are those of ideal, clean faces, and can be many times the measured ones, above all on diamond, SiC and nitrides.", "no_result": "In the learned potential PET-MAD the two crystals' atoms mix at once, so the search found no abrupt interface.", "run_times": ["r²SCAN+rVV10 potentials and edges of a bulk crystal in our DFT code (3 atoms): 4 s on 16 vCPUs (AMD EPYC).", "HSE06 band edges of a bulk crystal in our DFT code (3 atoms): 7 s on 16 vCPUs (AMD EPYC)."]}